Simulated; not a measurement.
{"material": "R-3m KPrO₂(0001) on Cmcm CaSO₄(100)", "family": "junctions of semiconductors and insulators", "design": {"substrate": "CaSO4", "film": "KPrO2", "fit": 1}, "method": "One abrupt interface between two stoichiometric slabs in vacuum, at 0 K, with the film strained to the substrate. Indices are on the axes of each space group's standard setting. Each crystal was relaxed beforehand in r²SCAN+rVV10 in VASP. The learned potential PET-MAD ranked its faces and endings, and with D3 chose the arrangement, and but for magnetic metals and some other magnets set the film's thinning and inner displacements and each slab's far face, which DFT holds as they are. r²SCAN+rVV10 in our DFT code (PAW, 480 eV, dipole correction) relaxed up to 6 Å on each side of the interface, and the same atoms of each slab alone, for up to three pairs of endings. The values are those of the pair with the highest work of separation less the cost of its two cuts, which is the potential's less what the bare slabs gain in DFT. Band edges are those of the unstrained bulk crystals in HSE06, plus any spin–orbit shift from r²SCAN in VASP, lined up by the atoms' potentials in each slab's middle, and followed to the interface along any field there.", "check_against_measurements": {"summary": "The valence offsets were compared with published measurements on 103 pairs, whatever face was measured, and the conduction offsets on 40, many of them derived from measured gaps. They were 0.91 and 0.93 eV off (root mean square). Half of the valence offsets were within 0.38 eV, but 19 missed by over 1 eV, and the worst by 3.9 eV. Sorted afterwards, those with a face that is said to be made neutral by a partly filled plane, or with a warning of a field, did no better than predicting no change, and those with a gap of over 6 eV were about 1.2 eV off. The work and the dipole are unchecked. About a fifth of the library was added after this comparison: most of its magnets, ordered alloys and semimetals, every crystal of over 24 atoms, and those with Pr, Nd or a noble gas.", "properties": {"valence offset": {"bar": "missed, with a mean error in a change of 0.92 eV, against a bar of 0.35 and 1.76 for predicting no change", "least_change_taken_as_resolved": "0.95 eV"}, "conduction offset": {"bar": "missed, with a mean error in a change of 0.70 eV, against a bar of 0.35 and 1.42 for predicting no change", "least_change_taken_as_resolved": "0.95 eV"}}}, "warnings": ["The 4f electrons of Pr are held in the core, as for a trivalent atom, by pslibrary's PAW files with an added f projector that was set by agreement with VASP.", "In real KPrO₂, 4f levels can lie inside this gap, which may then be narrower by over 1 eV, with a higher valence edge, and neither code has them.", "Nothing tests how far the two crystals would react in time, or whether this interface could be grown. Other faces, endings or oxygen contents can give very different values."], "caution": "Some of these results are doubtful; see the notes after them.", "substrate": {"formula": "CaSO4", "space_group": "Cmcm", "lattice_lengths_A": [6.945, 6.18, 6.971], "face": "(100)", "cells_in_the_ending": 1, "outer_planes_before_relaxing": "O₂, Ca₂S₂O₄ at 1.2 Å, O₂ at 2.4 Å", "on_the_relaxed_bare_face": "each element's outermost atom lies at a depth of 0.0 Å for O, 1.1 Å for S and 1.2 Å for Ca", "hse06_gap_eV": 8.22, "r2scan_rvv10_gap_without_spin_orbit_coupling_eV": 6.95, "spin_orbit_coupling_included": false, "bare_ionisation_energy_eV": 8.86, "bare_electron_affinity_eV": 0.65}, "film": {"formula": "KPrO2", "space_group": "R-3m", "lattice_lengths_A": [3.647, 3.647, 18.618], "face": "(0001)", "cells_in_the_ending": 2, "outer_planes_before_relaxing": "K, O₂ at 1.9 Å", "on_the_relaxed_bare_face": "each element's outermost atom lies at a depth of 0.0 Å for K, 1.5 Å for O and 2.7 Å for Pr", "note": "The lattice lengths are the unstrained crystal's, and the bare levels the strained film's.", "hse06_gap_eV": 5.02, "r2scan_rvv10_gap_without_spin_orbit_coupling_eV": 4.01, "spin_orbit_coupling_included": true, "bare_ionisation_energy_eV": 2.35, "bare_electron_affinity_eV": -2.67}, "fit": "4 cells of KPrO₂(0001) on 1 of CaSO₄(100), with [1-100] along [010], in 43.1 Å² and 120 atoms; the film is strained by −2.2% and −4.4% in the plane and +2.4% along its normal", "values": {"valence_offset_eV": 6.42, "conduction_offset_eV": 3.22, "work_of_separation_J_per_m2": 0.29, "shortest_distance_across_A": 2.9, "interface_dipole_eV": -0.09, "alignment": "staggered (type II), with the lower conduction edge in CaSO₄ and the higher valence edge in KPrO₂"}, "standard_errors": {}, "definitions": {"valence_offset_eV": "The film's valence edge less the substrate's.", "conduction_offset_eV": "The film's conduction edge less the substrate's.", "work_of_separation_J_per_m2": "The energy to part the interface into two relaxed slabs, with the film still strained.", "shortest_distance_across_A": "The shortest distance between an atom of the substrate and one of the film.", "interface_dipole_eV": "How far joining raises the film's levels against the substrate's, from where a common vacuum level puts them."}, "search": ["the learned potential PET-MAD, with D3's dispersion, relaxed 32 placings, and has a work of separation of 0.94 J/m² for this one", "CaSO₄ ends, before relaxing and in one cell of its face, in O₂, Ca₂S₂O₄ at 1.2 Å, O₂ at 2.4 Å", "KPrO₂(0001) is made neutral by a partly filled outer plane, and ends, before relaxing and in 2 cells of its face, in K, O₂ at 1.9 Å", "the potential has no spin, and was given La in place of Pr"], "other_endings": [], "bonding": "shortest distance across 2.90 Å (K–O, the film's atom first); contacts within 1.17 times their covalent radii and 0.7 Å of both atoms' shortest: K–O 9.3 per nm² at 2.90–2.91 Å", "structure": {"cell_A": [[6.18, 0.0, 0.0], [0.0, 6.971, 0.0], [0.0, 0.0, 53.76]], "symbols": "O O Ca Ca S S O O O O O O O O Ca Ca S S O O O O O O O O Ca Ca S S O O O O O O O O Ca Ca S S O O O O O O O O Ca Ca S S O O O O O O O O Ca Ca S S O O O O O O K O O Pr Pr O O K K O O Pr Pr O O K K O O Pr Pr O O K K O O Pr Pr O O K K O O Pr Pr O O K K O O Pr Pr O O K", "substrate_atoms": 72, "positions_from_the_learned_potential_A": [[0.05, 5.23, 6.6], [6.13, 1.75, 6.6], [4.07, 1.74, 7.85], [2.11, 5.23, 7.85], [0.93, 1.75, 7.67], [5.25, 5.23, 7.67], [4.33, 4.06, 7.61], [1.85, 2.92, 7.61], [1.85, 0.57, 7.61], [4.33, 6.4, 7.61], [0.19, 1.74, 8.96], [6.0, 5.23, 8.96], [3.03, 5.23, 10.05], [3.15, 1.74, 10.05], [0.92, 1.74, 11.23], [5.26, 5.23, 11.23], [4.03, 1.74, 11.24], [2.15, 5.23, 11.24], [1.27, 4.05, 11.23], [4.91, 2.93, 11.23], [4.91, 0.56, 11.24], [1.27, 6.41, 11.24], [3.16, 1.74, 12.44], [3.02, 5.23, 12.44], [6.11, 5.23, 13.53], [0.07, 1.74, 13.53], [4.01, 1.74, 14.72], [2.17, 5.23, 14.72], [0.94, 1.74, 14.72], [5.24, 5.23, 14.72], [4.36, 4.05, 14.72], [1.82, 2.92, 14.72], [1.82, 0.56, 14.72], [4.36, 6.41, 14.72], [0.07, 1.74, 15.91], [6.11, 5.23, 15.91], [3.02, 5.23, 17.0], [3.16, 1.74, 17.0], [0.92, 1.74, 18.19], [5.26, 5.23, 18.19], [4.03, 1.74, 18.19], [2.15, 5.23, 18.19], [1.27, 4.05, 18.19], [4.91, 2.92, 18.19], [4.91, 0.56, 18.19], [1.27, 6.41, 18.19], [3.16, 1.74, 19.38], [3.02, 5.23, 19.38], [6.11, 5.23, 20.48], [0.07, 1.74, 20.48], [3.99, 1.74, 21.59], [2.19, 5.23, 21.59], [0.92, 1.74, 21.68], [5.26, 5.23, 21.68], [4.38, 4.05, 21.73], [1.8, 2.93, 21.74], [1.8, 0.56, 21.73], [4.38, 6.41, 21.73], [0.01, 1.74, 22.86], [6.17, 5.23, 22.86], [2.9, 5.24, 24.02], [3.27, 1.74, 24.02], [0.97, 1.76, 24.96], [5.2, 5.25, 24.95], [4.03, 1.76, 25.29], [2.14, 5.24, 25.28], [1.23, 4.07, 25.37], [4.93, 2.94, 25.37], [4.93, 0.58, 25.39], [1.23, 6.42, 25.37], [3.04, 1.76, 26.39], [3.12, 5.25, 26.38], [3.7, 3.5, 47.16], [5.48, 3.5, 45.36], [2.58, 1.76, 45.55], [1.41, 3.5, 44.37], [4.51, 1.76, 44.07], [3.4, 3.5, 42.87], [0.44, 1.76, 42.97], [2.43, 1.76, 41.04], [5.52, 3.5, 41.04], [4.49, 1.76, 39.14], [1.4, 3.5, 39.14], [0.37, 1.76, 37.87], [3.46, 3.5, 37.87], [2.42, 1.76, 36.59], [5.51, 3.5, 36.59], [1.4, 3.5, 34.69], [4.49, 1.76, 34.69], [3.49, 3.51, 32.91], [0.3, 1.76, 32.83], [5.51, 3.5, 31.41], [2.4, 1.76, 31.67], [1.43, 3.5, 30.42], [4.34, 1.76, 30.28], [3.23, 3.5, 28.52], [3.7, 0.01, 47.16], [5.48, 0.01, 45.36], [2.58, 5.24, 45.55], [1.41, 0.01, 44.37], [4.51, 5.24, 44.07], [3.4, 0.02, 42.87], [0.44, 5.24, 42.97], [2.43, 5.24, 41.04], [5.52, 0.02, 41.04], [4.49, 5.24, 39.14], [1.4, 0.02, 39.14], [0.37, 5.24, 37.87], [3.46, 0.02, 37.87], [2.42, 5.25, 36.59], [5.51, 0.02, 36.59], [1.4, 0.02, 34.69], [4.49, 5.24, 34.69], [3.49, 0.02, 32.91], [0.3, 5.25, 32.82], [5.51, 0.02, 31.41], [2.4, 5.24, 31.66], [1.43, 0.02, 30.42], [4.34, 5.25, 30.27], [3.24, 0.02, 28.52]], "relaxed_positions_A": [[0.05, 5.23, 6.6], [6.13, 1.75, 6.6], [4.07, 1.74, 7.85], [2.11, 5.23, 7.85], [0.93, 1.75, 7.67], [5.25, 5.23, 7.67], [4.33, 4.06, 7.61], [1.85, 2.92, 7.61], [1.85, 0.57, 7.61], [4.33, 6.4, 7.61], [0.19, 1.74, 8.96], [6.0, 5.23, 8.96], [3.03, 5.23, 10.05], [3.15, 1.74, 10.05], [0.92, 1.74, 11.23], [5.26, 5.23, 11.23], [4.03, 1.74, 11.24], [2.15, 5.23, 11.24], [1.27, 4.05, 11.23], [4.91, 2.93, 11.23], [4.91, 0.56, 11.24], [1.27, 6.41, 11.24], [3.16, 1.74, 12.44], [3.02, 5.23, 12.44], [6.11, 5.23, 13.53], [0.07, 1.74, 13.53], [4.01, 1.74, 14.72], [2.17, 5.23, 14.72], [0.94, 1.74, 14.72], [5.24, 5.23, 14.72], [4.36, 4.05, 14.72], [1.82, 2.92, 14.72], [1.82, 0.56, 14.72], [4.36, 6.41, 14.72], [0.07, 1.74, 15.91], [6.11, 5.23, 15.91], [3.02, 5.23, 17.0], [3.16, 1.74, 17.0], [0.92, 1.74, 18.19], [5.26, 5.23, 18.19], [4.03, 1.74, 18.19], [2.15, 5.23, 18.19], [1.27, 4.05, 18.19], [4.91, 2.92, 18.19], [4.91, 0.56, 18.19], [1.27, 6.41, 18.19], [3.16, 1.74, 19.38], [3.02, 5.23, 19.38], [6.11, 5.23, 20.48], [0.07, 1.74, 20.48], [4.01, 1.75, 21.68], [2.17, 5.23, 21.68], [0.94, 1.74, 21.67], [5.24, 5.23, 21.67], [4.35, 4.05, 21.68], [1.82, 2.93, 21.68], [1.83, 0.56, 21.68], [4.35, 6.41, 21.68], [0.06, 1.75, 22.87], [6.12, 5.23, 22.87], [2.92, 5.24, 23.94], [3.26, 1.75, 23.94], [0.94, 1.76, 25.12], [5.23, 5.24, 25.11], [4.02, 1.75, 25.22], [2.16, 5.24, 25.22], [1.24, 4.07, 25.29], [4.93, 2.93, 25.29], [4.93, 0.58, 25.29], [1.24, 6.41, 25.28], [3.03, 1.76, 26.3], [3.14, 5.24, 26.3], [3.71, 3.5, 47.17], [5.48, 3.5, 45.37], [2.59, 1.76, 45.56], [1.41, 3.5, 44.38], [4.51, 1.76, 44.08], [3.41, 3.5, 42.88], [0.45, 1.76, 42.97], [2.43, 1.76, 41.05], [5.52, 3.5, 41.05], [4.5, 1.76, 39.15], [1.41, 3.5, 39.15], [0.37, 1.76, 37.87], [3.46, 3.5, 37.87], [2.42, 1.76, 36.6], [5.51, 3.5, 36.6], [1.4, 3.5, 34.69], [4.49, 1.76, 34.69], [3.51, 3.5, 32.84], [0.29, 1.76, 32.75], [5.51, 3.5, 31.38], [2.4, 1.76, 31.66], [1.44, 3.5, 30.35], [4.34, 1.76, 30.19], [3.23, 3.5, 28.63], [3.71, 0.02, 47.17], [5.48, 0.01, 45.37], [2.59, 5.24, 45.56], [1.41, 0.01, 44.38], [4.51, 5.24, 44.08], [3.41, 0.02, 42.88], [0.45, 5.24, 42.97], [2.43, 5.25, 41.05], [5.52, 0.02, 41.05], [4.5, 5.24, 39.15], [1.41, 0.02, 39.15], [0.37, 5.24, 37.87], [3.46, 0.02, 37.87], [2.42, 5.25, 36.6], [5.51, 0.02, 36.6], [1.4, 0.02, 34.69], [4.49, 5.25, 34.69], [3.51, 0.01, 32.84], [0.3, 5.25, 32.75], [5.51, 0.02, 31.38], [2.4, 5.24, 31.65], [1.44, 0.02, 30.35], [4.34, 5.24, 30.18], [3.23, 0.02, 28.63]], "largest_force_eV_per_A": 0.065}, "notes_on_the_results": {"warnings": ["In the slab of KPrO₂, the elements' potentials have shifted from the bulk's by amounts that differ by 0.31 eV, and their mean places its edges.", "Alone, the slab of KPrO₂ has states deep in its gap, as a face that isn't fully reconstructed does. Its bare levels, the dipole and the work may therefore be far from a real surface's, and so may the line-up where the crystals hardly bond."]}, "run_times": ["structure search with the learned potential PET-MAD and D3 (120 atoms): 338 s on 16 vCPUs (Intel Xeon).", "r²SCAN+rVV10 potentials and edges of a bulk crystal in our DFT code, 2 runs (4 to 12 atoms): 5 to 7 s each on 16 vCPUs (AMD EPYC).", "HSE06 band edges of a bulk crystal in our DFT code (12 atoms): 8 s on 16 vCPUs (AMD EPYC).", "HSE06 band edges of a bulk crystal in our DFT code (4 atoms): 38 s on 16 vCPUs (AMD EPYC).", "r²SCAN+rVV10 relaxation of a slab in our DFT code, 3 runs (48 to 120 atoms): 78 to 693 s each on 16 vCPUs (Intel Xeon).", "r²SCAN+rVV10 single point of a slab in our DFT code, 3 runs (48 to 120 atoms): 48 to 254 s each on 16 vCPUs (AMD EPYC, Intel Xeon)."]}